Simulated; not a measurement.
{"series": "Pairs of an interstitial O with a defect on a site of Hf in polar Hf0.5Zr0.5O2 with its cations ordered, at the charge -1", "what_changes": "the partner", "about": "These values are gathered from the members' own records, and the series may have further members that aren't given here. A pair of members is compared in the methods that have both. The methods disagree on it if two put it in opposite orders, each by more than any stated margin, and it's otherwise too close to tell if one is within that margin. Signs are counted likewise. A percentage is null where the mean size is within the margin. Agreement between methods doesn't show that they're right.", "quantities": [{"quantity": "the relaxation volume with the Fermi level tied to the valence band's edge, in Å³", "methods_and_checks": ["Plane-wave PAW DFT, from supercells' stresses, with each method on its own lattice. Against measurements, and as a share of their mean size, HSE06 missed the volumes of 12 dopants in Si, Ge, GaAs and diamond by 20% on average, the pressure shifts of 16 levels in Si, Ge, GaAs and InP by 19%, and the traceless dipoles of 6 defects in Si and diamond by 26%, with every clear sign right. Most of those levels' shifts are largely the band's own. No other host was checked, and so no oxide or nitride."], "members": [{"member": "Ta on a site of Hf", "HSE06": 2.0, "DD-r²SCAN": 1.9, "r²SCAN": 2.2}, {"member": "W on a site of Hf", "HSE06": 4.7, "DD-r²SCAN": 4.8, "r²SCAN": 5.1}], "agreement": {"margin": 0.7, "all methods": {"on_each_member's_sign": {"agree": 2, "disagree": 0}, "on_each_pair's_order": {"agree": 1, "disagree": 0}}, "DD-r²SCAN against HSE06": {"on_each_member's_sign": {"agree": 2, "disagree": 0}, "on_each_pair's_order": {"agree": 1, "disagree": 0}, "mean_difference": 0.0, "mean_absolute_difference_as_percent_of_the_mean_size": 3.0, "mean_absolute_difference_in_changes_between_members_as_percent_of_their_mean_size": 7.4}, "r²SCAN against HSE06": {"on_each_member's_sign": {"agree": 2, "disagree": 0}, "on_each_pair's_order": {"agree": 1, "disagree": 0}, "mean_difference": 0.3, "mean_absolute_difference_as_percent_of_the_mean_size": 9.0, "mean_absolute_difference_in_changes_between_members_as_percent_of_their_mean_size": 7.4}}}]}